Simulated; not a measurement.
{"formula": "CaLaAg", "space_group": "P-62m", "property": "plasma frequency and Fermi velocity", "method": {"name": "r²SCAN", "program": "The DFT code and BoltzTraP2 26.3.1", "known_error": "In our tests on 28 metals, its plasma frequencies missed the measured ones by 13% in the median and were mostly too high, most of all in the magnets Fe and FeSn, at 1.7 and 2.6 times the measured."}, "notes": ["BoltzTraP2 interpolated the bands from 192 irreducible k-points. The sums over the Fermi surface are at 300 K, without spin–orbit coupling. The plasma frequency is Drude's, unscreened. All electrons are taken to have one mean free path λ, which isn't calculated. Correlations that make electrons heavier are left out.", "These are the figures of the magnetic order that is given, and can change much with that order.", "The remaining notes are on the crystal's structure and ground state.", "r²SCAN can give a metal moments that are too large, or that the real one lacks, and can choose the wrong order."], "caution": "The crystal's structure or ground state is in some doubt; see the notes after the results.", "values": {"plasma_frequency_eV": 1.72, "rms_fermi_velocity_1e5_m_per_s": 1.84, "resistivity_times_mean_free_path_1e-16_ohm_m2": 34.1, "lowest_plasma_frequency_eV": 1.63, "highest_plasma_frequency_eV": 1.9, "resistivity_times_mean_free_path_along_best_axis_1e-16_ohm_m2": 27.3, "resistivity_times_mean_free_path_along_worst_axis_1e-16_ohm_m2": 39.0, "spin_polarisation_of_current_percent": 15}, "structure": {"cell": {"a": 8.772, "c": 4.212}, "sites": [["Ca", "3f", 0.2527, 0, 0], ["La", "3g", 0.5972, 0, 0.5], ["Ag", "1b", 0, 0, 0.5], ["Ag", "2c", "1/3", "2/3", 0]], "relaxed_in": "r²SCAN", "starting_structure": "a guess, made by putting other elements into another crystal's structure, and relaxing or resizing it with learned potentials"}, "ground_state": {"method": "r²SCAN", "program": "dft", "energy_above_hull_meV_per_atom": 85, "magnetic_order": "ferromagnetic", "kind_of_order_is_decided_in_this_method": false}, "notes_on_the_results": {"notes": ["The plasma frequency is 1.63 eV in the ab plane and 1.90 along c, with a root mean square of 1.72.", "The resistivity times λ is 39.0 × 10⁻¹⁶ Ω m² in the ab plane and 27.3 along c, with a harmonic mean of 34.1.", "The mean plasma frequency is 1.31 eV for the majority spin and 1.12 eV for the minority spin, which add in squares. In these sums the two spins have 0.40 and 0.64 states per eV and atom, with root-mean-square velocities of 2.25 and 1.53 × 10⁵ m/s. With one relaxation time, the current's spin polarisation is 15%, in favour of the majority spin.", "The remaining notes are on the crystal's structure and ground state.", "The magnetic order is undecided, since the lowest states are too close to rank with confidence."]}, "run_times": {"this_property": ["r²SCAN single point with band energies, 5 runs (9 atoms, 432 k-points, spin-polarised): from 66 s (bands at 36 k-points) to 3.7 min (bands at 320 k-points) on 16 vCPUs (Intel Xeon), summing to 11 min.", "BoltzTraP2, band interpolation and Boltzmann transport, 3 runs (9 atoms, 16 bands): from 5 s (36 irreducible k-points) to 5 s (192 irreducible k-points) on 4 vCPUs (AMD EPYC), summing to 15 s.", "Together these used 2.9 vCPU-hours."]}}